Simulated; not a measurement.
{"series": "Selective deposition: CoCp₂ [bis(cyclopentadienyl)cobalt] on a layer of AcOH [acetic acid] on each surface", "what_changes": "the surface", "about": "These values are gathered from the members' own records, and the series may have further members that aren't given here. A pair of members is compared in the methods that have both. The methods disagree on it if two put it in opposite orders, each by more than any stated margin, and it's otherwise too close to tell if one is within that margin. Signs are counted likewise. A percentage is null where the mean size is within the margin. Agreement between methods doesn't show that they're right.", "quantities": [{"quantity": "the whole precursor's adsorption energy on the full layer, in eV", "methods_and_checks": ["Plane-wave PAW DFT on slabs in the DFT code. Learned potentials proposed the structures, r²SCAN+rVV10 converged them, and any other method is a single point on those. Energies have no zero-point terms. Each member has the fastest of its searched reactions, by transition-state theory at 250 °C and 10 Pa, so the sort can change along the series. A product can fall back until its by-product leaves, or until a further step uses it up, which is assumed to take a second. An H atom that splits off an arriving molecule on a metal is assumed not to return. The layer is one packing in a small periodic cell, on an ideal slab, and a missing molecule repeats in every cell. A real layer has a range of gaps, and boundaries and dirt, and can spread aside to make room. A co-reactant can also change it, as by hydrolysing a silane's remaining ligands. So these numbers don't say whether a real film grows. No barrier in a layer has been checked against a measurement. Forty cases on layers were searched again, from another seed and with twice the effort. In r²SCAN+rVV10, 76 bound states moved by 0.06 eV on average (5% of the binding), and three were lower by 0.2 to 0.9 eV. 126 reactions' tops moved by 0.15 eV (13% of their mean distance from the gas's level): 12 were lower by 0.2 to 1.3 eV, and 14 higher by 0.2 to 1.0. So the fastest rate at 250 °C moved over a hundredfold on 17 of 75 faces. Both searches share their potentials and their rules for sites, and can miss the same path. These are calculated steps on ideal slabs, and no forecast of whether or where a film grows, even where the methods agree. A rule that we built on such steps called 22 of 50 published cases of selective deposition rightly (44%), where always saying “no selectivity” gets 25."], "members": [{"member": "bare Co(0001)", "r²SCAN+rVV10": -0.35, "rev-vdW-DF2": -0.28, "optB88-vdW": -0.43}, {"member": "bare Cu(111)", "r²SCAN+rVV10": -0.44, "rev-vdW-DF2": -0.44, "optB88-vdW": -0.62}]}, {"quantity": "the energy of the fastest reaction's top on the full layer, from the reactants, in eV", "methods_and_checks": ["Plane-wave PAW DFT on slabs in the DFT code. Learned potentials proposed the structures, r²SCAN+rVV10 converged them, and any other method is a single point on those. Energies have no zero-point terms. Each member has the fastest of its searched reactions, by transition-state theory at 250 °C and 10 Pa, so the sort can change along the series. A product can fall back until its by-product leaves, or until a further step uses it up, which is assumed to take a second. An H atom that splits off an arriving molecule on a metal is assumed not to return. The layer is one packing in a small periodic cell, on an ideal slab, and a missing molecule repeats in every cell. A real layer has a range of gaps, and boundaries and dirt, and can spread aside to make room. A co-reactant can also change it, as by hydrolysing a silane's remaining ligands. So these numbers don't say whether a real film grows. No barrier in a layer has been checked against a measurement. Forty cases on layers were searched again, from another seed and with twice the effort. In r²SCAN+rVV10, 76 bound states moved by 0.06 eV on average (5% of the binding), and three were lower by 0.2 to 0.9 eV. 126 reactions' tops moved by 0.15 eV (13% of their mean distance from the gas's level): 12 were lower by 0.2 to 1.3 eV, and 14 higher by 0.2 to 1.0. So the fastest rate at 250 °C moved over a hundredfold on 17 of 75 faces. Both searches share their potentials and their rules for sites, and can miss the same path. These are calculated steps on ideal slabs, and no forecast of whether or where a film grows, even where the methods agree. A rule that we built on such steps called 22 of 50 published cases of selective deposition rightly (44%), where always saying “no selectivity” gets 25."], "members": [{"member": "bare Co(0001)", "note": "CoCp₂ → C₁₀H₉Co* + H*, by C–H scission. Somewhere on its path inhibitors have moved across the face, with no barrier calculated for that.", "r²SCAN+rVV10": 2.34, "rev-vdW-DF2": 2.33, "optB88-vdW": 2.21}, {"member": "bare Cu(111)", "note": "The clean face's reaction CoCp₂ → CoC₅H₅* + C₅H₅* wasn't searched here. The products of scission of one of its C–H bonds didn't keep their bonds as DFT relaxed them. The products of scission of its Co–C₅H₅ bond didn't keep their bonds as DFT relaxed them. The products of an attack at the O that anchors the inhibitor, with a ligand going to the face's Cu didn't keep their bonds as DFT relaxed them."}]}, {"quantity": "the whole precursor's adsorption energy on the layer with one molecule missing, in eV", "methods_and_checks": ["Plane-wave PAW DFT on slabs in the DFT code. Learned potentials proposed the structures, r²SCAN+rVV10 converged them, and any other method is a single point on those. Energies have no zero-point terms. Each member has the fastest of its searched reactions, by transition-state theory at 250 °C and 10 Pa, so the sort can change along the series. A product can fall back until its by-product leaves, or until a further step uses it up, which is assumed to take a second. An H atom that splits off an arriving molecule on a metal is assumed not to return. The layer is one packing in a small periodic cell, on an ideal slab, and a missing molecule repeats in every cell. A real layer has a range of gaps, and boundaries and dirt, and can spread aside to make room. A co-reactant can also change it, as by hydrolysing a silane's remaining ligands. So these numbers don't say whether a real film grows. No barrier in a layer has been checked against a measurement. Forty cases on layers were searched again, from another seed and with twice the effort. In r²SCAN+rVV10, 76 bound states moved by 0.06 eV on average (5% of the binding), and three were lower by 0.2 to 0.9 eV. 126 reactions' tops moved by 0.15 eV (13% of their mean distance from the gas's level): 12 were lower by 0.2 to 1.3 eV, and 14 higher by 0.2 to 1.0. So the fastest rate at 250 °C moved over a hundredfold on 17 of 75 faces. Both searches share their potentials and their rules for sites, and can miss the same path. These are calculated steps on ideal slabs, and no forecast of whether or where a film grows, even where the methods agree. A rule that we built on such steps called 22 of 50 published cases of selective deposition rightly (44%), where always saying “no selectivity” gets 25."], "members": [{"member": "bare Co(0001)", "r²SCAN+rVV10": -0.52, "rev-vdW-DF2": -0.7, "optB88-vdW": -0.91}, {"member": "bare Cu(111)", "r²SCAN+rVV10": -0.81, "rev-vdW-DF2": -0.7, "optB88-vdW": -0.96}]}, {"quantity": "the energy of the fastest reaction's top on the layer with one molecule missing, from the reactants, in eV", "methods_and_checks": ["Plane-wave PAW DFT on slabs in the DFT code. Learned potentials proposed the structures, r²SCAN+rVV10 converged them, and any other method is a single point on those. Energies have no zero-point terms. Each member has the fastest of its searched reactions, by transition-state theory at 250 °C and 10 Pa, so the sort can change along the series. A product can fall back until its by-product leaves, or until a further step uses it up, which is assumed to take a second. An H atom that splits off an arriving molecule on a metal is assumed not to return. The layer is one packing in a small periodic cell, on an ideal slab, and a missing molecule repeats in every cell. A real layer has a range of gaps, and boundaries and dirt, and can spread aside to make room. A co-reactant can also change it, as by hydrolysing a silane's remaining ligands. So these numbers don't say whether a real film grows. No barrier in a layer has been checked against a measurement. Forty cases on layers were searched again, from another seed and with twice the effort. In r²SCAN+rVV10, 76 bound states moved by 0.06 eV on average (5% of the binding), and three were lower by 0.2 to 0.9 eV. 126 reactions' tops moved by 0.15 eV (13% of their mean distance from the gas's level): 12 were lower by 0.2 to 1.3 eV, and 14 higher by 0.2 to 1.0. So the fastest rate at 250 °C moved over a hundredfold on 17 of 75 faces. Both searches share their potentials and their rules for sites, and can miss the same path. These are calculated steps on ideal slabs, and no forecast of whether or where a film grows, even where the methods agree. A rule that we built on such steps called 22 of 50 published cases of selective deposition rightly (44%), where always saying “no selectivity” gets 25."], "members": [{"member": "bare Co(0001)", "note": "CoCp₂ → C₁₀H₉Co* + H*, by C–H scission. Somewhere on its path inhibitors have moved across the face, with no barrier calculated for that.", "r²SCAN+rVV10": 0.72, "rev-vdW-DF2": 0.41, "optB88-vdW": 0.4}, {"member": "bare Cu(111)", "note": "CoCp₂ → C₁₀H₉Co* + H*, by C–H scission. Somewhere on its path inhibitors have moved across the face, with no barrier calculated for that.", "r²SCAN+rVV10": 1.12, "rev-vdW-DF2": 1.4, "optB88-vdW": 1.24}]}]}